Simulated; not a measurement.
{"series": "Adsorption of compounds of Al on β-Si₃N₄(10-10) with 4.5 NH₂ and 4.5 NH per nm², beyond DFT", "what_changes": "the ligands", "about": "These values are gathered from the members' own records, and the series may have further members that aren't given here. A pair of members is compared in the methods that have both. The methods disagree on it if two put it in opposite orders, each by more than any stated margin, and it's otherwise too close to tell if one is within that margin. Signs are counted likewise. A percentage is null where the mean size is within the margin. Agreement between methods doesn't show that they're right.", "quantities": [{"quantity": "adsorption energy, in eV", "methods_and_checks": ["Plane-wave PAW DFT, with one adsorbate in a periodic slab's cell. A learned potential proposed the poses, r²SCAN+rVV10 relaxed the best, and the other functionals took its lowest structure, which they relaxed again on metals and left as it was elsewhere, so another form may be lower in them. Each value is for the lowest structure found in which the adsorbate stays whole, counted from the clean slab and the free adsorbate, and is negative for binding. A member that reacted in every start, or in effect in its lowest structure, is missing. Reactions weren't searched for and no barrier was calculated, so a member with no remark on a lower product may be only metastable too. Members can also differ in their cell, as each one's coverage shows, and unlike surfaces in their slab's thickness and in how fully they're ended. The methods beyond DFT are single points on r²SCAN+rVV10's structures. The RPA takes the whole slab and PBEsol's orbitals, and rSE adds renormalised single excitations. A CCSD(T)-corrected value is RPA+rSE's on the slab, or failing that r²SCAN+rVV10's, plus CCSD(T)'s difference from it on a capped cluster."], "members": [{"member": "AlCl3", "note": "0.8 per nm²; Al bonded to the surface's N at 2.02 Å, hydrogen-bonded; counted from the monomer, though its vapour can be largely dimers; in r²SCAN+rVV10 its class is unchecked against measurements; in CCSD(T) its class is unchecked against measurements", "CCSD(T)-corrected": -2.57, "RPA+rSE": -2.57, "RPA": -2.43, "r²SCAN+rVV10": -2.69, "rev-vdW-DF2": -2.48, "RPBE-D3": -2.42, "HSE06-D3": -2.89, "ωB97M-V": -2.75}, {"member": "AlMe2Cl", "note": "0.8 per nm²; Al bonded to the surface's N at 1.99 Å, hydrogen-bonded; counted from the monomer, though its vapour can be largely dimers; in r²SCAN+rVV10 its class is unchecked against measurements; in CCSD(T) its class is unchecked against measurements", "CCSD(T)-corrected": -1.9, "RPA+rSE": -1.88, "RPA": -1.76, "r²SCAN+rVV10": -1.97, "rev-vdW-DF2": -1.81, "RPBE-D3": -1.81, "HSE06-D3": -2.09, "ωB97M-V": -1.99}, {"member": "AlMe3", "note": "0.8 per nm²; Al bonded to the surface's N at 2.03 Å; counted from the monomer, though its vapour can be largely dimers; in r²SCAN+rVV10 its class is unchecked against measurements; in CCSD(T) its class is unchecked against measurements", "CCSD(T)-corrected": -1.52, "RPA+rSE": -1.53, "RPA": -1.39, "r²SCAN+rVV10": -1.61, "rev-vdW-DF2": -1.45, "RPBE-D3": -1.47, "HSE06-D3": -1.69, "ωB97M-V": -1.63}], "agreement": {"margin": 0.05, "all methods": {"on_each_member's_sign": {"agree": 3, "disagree": 0}, "on_each_pair's_order": {"agree": 3, "disagree": 0}}, "RPA+rSE against CCSD(T)-corrected": {"on_each_member's_sign": {"agree": 3, "disagree": 0}, "on_each_pair's_order": {"agree": 3, "disagree": 0}, "mean_difference": 0.00333, "mean_absolute_difference_as_percent_of_the_mean_size": 0.5, "mean_absolute_difference_in_changes_between_members_as_percent_of_their_mean_size": 2.9}, "RPA against CCSD(T)-corrected": {"on_each_member's_sign": {"agree": 3, "disagree": 0}, "on_each_pair's_order": {"agree": 3, "disagree": 0}, "mean_difference": 0.137, "mean_absolute_difference_as_percent_of_the_mean_size": 6.8, "mean_absolute_difference_in_changes_between_members_as_percent_of_their_mean_size": 1.0}, "r²SCAN+rVV10 against CCSD(T)-corrected": {"on_each_member's_sign": {"agree": 3, "disagree": 0}, "on_each_pair's_order": {"agree": 3, "disagree": 0}, "mean_difference": -0.0933, "mean_absolute_difference_as_percent_of_the_mean_size": 4.7, "mean_absolute_difference_in_changes_between_members_as_percent_of_their_mean_size": 4.8}, "rev-vdW-DF2 against CCSD(T)-corrected": {"on_each_member's_sign": {"agree": 3, "disagree": 0}, "on_each_pair's_order": {"agree": 3, "disagree": 0}, "mean_difference": 0.0833, "mean_absolute_difference_as_percent_of_the_mean_size": 4.2, "mean_absolute_difference_in_changes_between_members_as_percent_of_their_mean_size": 1.9}, "RPBE-D3 against CCSD(T)-corrected": {"on_each_member's_sign": {"agree": 3, "disagree": 0}, "on_each_pair's_order": {"agree": 3, "disagree": 0}, "mean_difference": 0.0967, "mean_absolute_difference_as_percent_of_the_mean_size": 4.8, "mean_absolute_difference_in_changes_between_members_as_percent_of_their_mean_size": 9.5}, "HSE06-D3 against CCSD(T)-corrected": {"on_each_member's_sign": {"agree": 3, "disagree": 0}, "on_each_pair's_order": {"agree": 3, "disagree": 0}, "mean_difference": -0.227, "mean_absolute_difference_as_percent_of_the_mean_size": 11.4, "mean_absolute_difference_in_changes_between_members_as_percent_of_their_mean_size": 14.3}, "ωB97M-V against CCSD(T)-corrected": {"on_each_member's_sign": {"agree": 3, "disagree": 0}, "on_each_pair's_order": {"agree": 3, "disagree": 0}, "mean_difference": -0.127, "mean_absolute_difference_as_percent_of_the_mean_size": 6.3, "mean_absolute_difference_in_changes_between_members_as_percent_of_their_mean_size": 8.6}}}]}